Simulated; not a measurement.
{"series": "Adsorption of the compounds MCl4 on fluorinated rutile TiO₂(110), with 5.2 terminal F and 5.2 bridging F per nm²", "what_changes": "the central atom M", "about": "These values are gathered from the members' own records, and the series may have further members that aren't given here. A pair of members is compared in the methods that have both. The methods disagree on it if two put it in opposite orders, each by more than any stated margin, and it's otherwise too close to tell if one is within that margin. Signs are counted likewise. A percentage is null where the mean size is within the margin. Agreement between methods doesn't show that they're right.", "quantities": [{"quantity": "adsorption energy, in eV", "methods_and_checks": ["Plane-wave PAW DFT, with one adsorbate in a periodic slab's cell. A learned potential proposed the poses, r²SCAN+rVV10 relaxed the best, and the other functionals took its lowest structure, which they relaxed again on metals and left as it was elsewhere, so another form may be lower in them. Each value is for the lowest structure found in which the adsorbate stays whole, counted from the clean slab and the free adsorbate, and is negative for binding. A member that reacted in every start, or in effect in its lowest structure, is missing. Reactions weren't searched for and no barrier was calculated, so a member with no remark on a lower product may be only metastable too. Members can also differ in their cell, as each one's coverage shows, and unlike surfaces in their slab's thickness and in how fully they're ended."], "members": [{"member": "SiCl4", "note": "0.9 per nm²; no bond to the surface; counted from a metastable form of the clean slab; its class is unchecked against measurements", "r²SCAN+rVV10": -0.38, "rev-vdW-DF2": -0.3, "RPBE-D3": -0.36, "HSE06-D3": -0.53, "ωB97M-V": -0.4}, {"member": "TiCl4", "note": "0.9 per nm²; no bond to the surface; counted from a metastable form of the clean slab; its class is unchecked against measurements", "r²SCAN+rVV10": -0.38, "rev-vdW-DF2": -0.27, "RPBE-D3": -0.36, "HSE06-D3": -0.54, "ωB97M-V": -0.39}, {"member": "ZrCl4", "note": "0.9 per nm²; Cl bonded to the surface's Ti at 2.48 Å; counted from a metastable form of the clean slab; its class is unchecked against measurements", "r²SCAN+rVV10": -0.71, "rev-vdW-DF2": -0.44, "RPBE-D3": -0.22, "HSE06-D3": -0.81, "ωB97M-V": -0.71}, {"member": "HfCl4", "note": "0.9 per nm²; Cl bonded to the surface's Ti at 2.48 Å; counted from a metastable form of the clean slab; its class is unchecked against measurements", "r²SCAN+rVV10": -0.72, "rev-vdW-DF2": -0.42, "RPBE-D3": -0.17, "HSE06-D3": -0.8, "ωB97M-V": -0.7}], "agreement": {"margin": 0.05, "all methods": {"on_each_member's_sign": {"agree": 4, "disagree": 0}, "on_each_pair's_order": {"agree": 0, "disagree": 4, "too_close_to_tell": 2}}, "rev-vdW-DF2 against r²SCAN+rVV10": {"on_each_member's_sign": {"agree": 4, "disagree": 0}, "on_each_pair's_order": {"agree": 4, "disagree": 0, "too_close_to_tell": 2}, "mean_difference": 0.19, "mean_absolute_difference_as_percent_of_the_mean_size": 34.7, "mean_absolute_difference_in_changes_between_members_as_percent_of_their_mean_size": 60.7}, "RPBE-D3 against r²SCAN+rVV10": {"on_each_member's_sign": {"agree": 4, "disagree": 0}, "on_each_pair's_order": {"agree": 0, "disagree": 4, "too_close_to_tell": 2}, "mean_difference": 0.27, "mean_absolute_difference_as_percent_of_the_mean_size": 49.3, "mean_absolute_difference_in_changes_between_members_as_percent_of_their_mean_size": 152.6}, "HSE06-D3 against r²SCAN+rVV10": {"on_each_member's_sign": {"agree": 4, "disagree": 0}, "on_each_pair's_order": {"agree": 4, "disagree": 0, "too_close_to_tell": 2}, "mean_difference": -0.123, "mean_absolute_difference_as_percent_of_the_mean_size": 22.4, "mean_absolute_difference_in_changes_between_members_as_percent_of_their_mean_size": 21.5}, "ωB97M-V against r²SCAN+rVV10": {"on_each_member's_sign": {"agree": 4, "disagree": 0}, "on_each_pair's_order": {"agree": 4, "disagree": 0, "too_close_to_tell": 2}, "mean_difference": -0.0025, "mean_absolute_difference_as_percent_of_the_mean_size": 2.3, "mean_absolute_difference_in_changes_between_members_as_percent_of_their_mean_size": 9.6}}}]}